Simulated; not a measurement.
{"series": "Reactions of MoH(O)2Cl in the gas: exchange at Mo–Cl", "what_changes": "the other molecule", "about": "These values are gathered from the members' own records, and the series may have further members that aren't given here. A pair of members is compared in the methods that have both. The methods disagree on it if two put it in opposite orders, each by more than any stated margin, and it's otherwise too close to tell if one is within that margin. Signs are counted likewise. A percentage is null where the mean size is within the margin. Agreement between methods doesn't show that they're right.", "quantities": [{"quantity": "the reaction's enthalpy at 298 K, in kJ/mol", "methods_and_checks": ["Single points in def2-TZVPD in PySCF, on ωB97X-D3(BJ) structures (or in a few cases ωB97X-V's) that the learned potential OrbMol-v2 proposed, with harmonic thermal terms. Each is one reaction of free molecules in the gas, which was listed by rule, and the pair may react faster in another way. Against measurements on small molecules, ωB97M-V missed three of our five marks. Its reaction enthalpies are off by 7 kJ/mol on average (8%) in 27 cases with no transition metal, which passed, and by 20 (24%) in 14 with one, which missed. Its 16 rates of abstraction are off threefold on average, which passed. Its 12 other rates are off twentyfold, and their changes between like cases by 106%, which missed. The worst are its only two of transition metals: Ti(NMe2)4 with NH3 is ten million times too slow, for no known reason, and Fe(CO)4 with H2, which changes spin, 20,000 times too fast. Its 20 activation energies are off by 7 kJ/mol (42%), which missed. In that order CCSD(T), which lacks that Ti case, is off by 6%, 16%, elevenfold, eightfold and 21%. Four more cases have no calculated rate. Nearly all the rates are of silanes and germanes, and none is of Mo, W, Ru, Rh or Ir, nor of an exchange between centres, a silylation, an addition to an oxo or a transfer of O."], "members": [{"member": "MoH(O)2Cl + AlH3 → MoH2(O)2 + AlH2Cl", "note": "Its own record has doubts.", "ωB97M-V": -17.1, "PW6B95-D3(BJ)": -10.6, "PBE0-D3(BJ)": -10.3, "r²SCAN-D4": -7.8}, {"member": "MoH(O)2Cl + BH3 → MoH2(O)2 + BH2Cl", "note": "Its own record has doubts.", "ωB97M-V": 47.2, "PW6B95-D3(BJ)": 51.1, "PBE0-D3(BJ)": 50.0, "r²SCAN-D4": 56.2}, {"member": "MoH(O)2Cl + H2 → MoH2(O)2 + HCl", "ωB97M-V": 133.7, "PW6B95-D3(BJ)": 142.8, "PBE0-D3(BJ)": 139.3, "r²SCAN-D4": 151.3}, {"member": "MoH(O)2Cl + SiH4 → MoH2(O)2 + SiH3Cl", "ωB97M-V": 59.2, "PW6B95-D3(BJ)": 66.7, "PBE0-D3(BJ)": 66.1, "r²SCAN-D4": 72.3}], "agreement": {"margin": 4.0, "all methods": {"on_each_member's_sign": {"agree": 4, "disagree": 0}, "on_each_pair's_order": {"agree": 6, "disagree": 0}}, "PW6B95-D3(BJ) against ωB97M-V": {"on_each_member's_sign": {"agree": 4, "disagree": 0}, "on_each_pair's_order": {"agree": 6, "disagree": 0}, "mean_difference": 6.75, "mean_absolute_difference_as_percent_of_the_mean_size": 10.5, "mean_absolute_difference_in_changes_between_members_as_percent_of_their_mean_size": 3.6}, "PBE0-D3(BJ) against ωB97M-V": {"on_each_member's_sign": {"agree": 4, "disagree": 0}, "on_each_pair's_order": {"agree": 6, "disagree": 0}, "mean_difference": 5.53, "mean_absolute_difference_as_percent_of_the_mean_size": 8.6, "mean_absolute_difference_in_changes_between_members_as_percent_of_their_mean_size": 2.9}, "r²SCAN-D4 against ωB97M-V": {"on_each_member's_sign": {"agree": 4, "disagree": 0}, "on_each_pair's_order": {"agree": 6, "disagree": 0}, "mean_difference": 12.3, "mean_absolute_difference_as_percent_of_the_mean_size": 19.1, "mean_absolute_difference_in_changes_between_members_as_percent_of_their_mean_size": 6.4}}}, {"quantity": "the enthalpy of the fastest path's highest saddle over the free reactants at 298 K, in kJ/mol", "methods_and_checks": ["Single points in def2-TZVPD in PySCF, on ωB97X-D3(BJ) structures (or in a few cases ωB97X-V's) that the learned potential OrbMol-v2 proposed, with harmonic thermal terms. Each is one reaction of free molecules in the gas, which was listed by rule, and the pair may react faster in another way. Against measurements on small molecules, ωB97M-V missed three of our five marks. Its reaction enthalpies are off by 7 kJ/mol on average (8%) in 27 cases with no transition metal, which passed, and by 20 (24%) in 14 with one, which missed. Its 16 rates of abstraction are off threefold on average, which passed. Its 12 other rates are off twentyfold, and their changes between like cases by 106%, which missed. The worst are its only two of transition metals: Ti(NMe2)4 with NH3 is ten million times too slow, for no known reason, and Fe(CO)4 with H2, which changes spin, 20,000 times too fast. Its 20 activation energies are off by 7 kJ/mol (42%), which missed. In that order CCSD(T), which lacks that Ti case, is off by 6%, 16%, elevenfold, eightfold and 21%. Four more cases have no calculated rate. Nearly all the rates are of silanes and germanes, and none is of Mo, W, Ru, Rh or Ir, nor of an exchange between centres, a silylation, an addition to an oxo or a transfer of O."], "members": [{"member": "MoH(O)2Cl + AlH3 → MoH2(O)2 + AlH2Cl", "note": "Its own record has doubts.", "ωB97M-V": -90.5, "PW6B95-D3(BJ)": -94.1, "PBE0-D3(BJ)": -95.1, "r²SCAN-D4": -93.7}, {"member": "MoH(O)2Cl + SiH4 → MoH2(O)2 + SiH3Cl", "ωB97M-V": 82.8, "PW6B95-D3(BJ)": 77.9, "PBE0-D3(BJ)": 71.5, "r²SCAN-D4": 78.9}], "agreement": {"margin": 4.0, "all methods": {"on_each_member's_sign": {"agree": 2, "disagree": 0}, "on_each_pair's_order": {"agree": 1, "disagree": 0}}, "PW6B95-D3(BJ) against ωB97M-V": {"on_each_member's_sign": {"agree": 2, "disagree": 0}, "on_each_pair's_order": {"agree": 1, "disagree": 0}, "mean_difference": -4.25, "mean_absolute_difference_as_percent_of_the_mean_size": 4.9, "mean_absolute_difference_in_changes_between_members_as_percent_of_their_mean_size": 0.8}, "PBE0-D3(BJ) against ωB97M-V": {"on_each_member's_sign": {"agree": 2, "disagree": 0}, "on_each_pair's_order": {"agree": 1, "disagree": 0}, "mean_difference": -7.95, "mean_absolute_difference_as_percent_of_the_mean_size": 9.2, "mean_absolute_difference_in_changes_between_members_as_percent_of_their_mean_size": 3.9}, "r²SCAN-D4 against ωB97M-V": {"on_each_member's_sign": {"agree": 2, "disagree": 0}, "on_each_pair's_order": {"agree": 1, "disagree": 0}, "mean_difference": -3.55, "mean_absolute_difference_as_percent_of_the_mean_size": 4.1, "mean_absolute_difference_in_changes_between_members_as_percent_of_their_mean_size": 0.4}}}]}